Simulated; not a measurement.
{"material": "P-43m Cu₃TaS₄(100) on Cmc2₁ SrBi₂Ta₂O₉(100)", "family": "junctions of semiconductors and insulators", "design": {"substrate": "SrBi2Ta2O9", "film": "Cu3TaS4", "fit": 1}, "method": "One abrupt interface between two stoichiometric slabs in vacuum, at 0 K, with the film strained to the substrate. Indices are on the axes of each space group's standard setting. Each crystal was relaxed beforehand in r²SCAN+rVV10 in VASP. The learned potential PET-MAD ranked its faces and endings, and with D3 chose the arrangement, and but for magnetic metals and some other magnets set the film's thinning and inner displacements and each slab's far face, which DFT holds as they are. r²SCAN+rVV10 in our DFT code (PAW, 480 eV, dipole correction) relaxed up to 6 Å on each side of the interface, and the same atoms of each slab alone, for up to three pairs of endings. The values are those of the pair with the highest work of separation less the cost of its two cuts, which is the potential's less what the bare slabs gain in DFT. That pair's bare substrate is then looked up in a table, made once beforehand, of the slabs that this library's calculations relaxed for the same cut of that face. The lowest in the same cell and on the same k-mesh is taken, unless one on another mesh, or in a smaller cell that tiles this one, is clearly lower. Any with more paired anions is passed over. The table's slab is run as it stands, in this cell and on this k-mesh, and here it's 0.13 J/m² lower than the search's own. So the work of separation, the substrate's bare levels and the dipole are that slab's. The field that carries the joined cell's band edges to the interface is still fitted with the search's own slab. That pair's bare film is then compared, by its shape, with a table, made once beforehand, of the substrates that this library's calculations relaxed for the same cut of its face. Here the most like of them lies clearly above the lowest in a cell that tiles this one, of those with no more paired anions. So the film is also started from that lowest slab, strained to fit, and relaxed and run in the same way as the search's. It ends 0.26 J/m² lower, so the work of separation, the film's bare levels and the dipole are that film's. The field that carries the film's band edges to the interface in the joined cell is still fitted with the search's own film. Band edges are those of the unstrained bulk crystals in HSE06, plus any spin–orbit shift, lined up by the atoms' potentials in each slab's middle, and followed to the interface along any field there. The spin–orbit shifts of SrBi₂Ta₂O₉ are HSE06's own, on that build. They're how far the whole zone's edges move, against the mean potential, when the coupling is turned on. The spin–orbit shifts of Cu₃TaS₄ are from r²SCAN in VASP.", "check_against_measurements": {"summary": "The valence offsets were compared with published measurements on 103 pairs, whatever face was measured, and the conduction offsets on 40, many of them derived from measured gaps. They were 0.91 and 0.93 eV off (root mean square). Half of the valence offsets were within 0.38 eV, but 19 missed by over 1 eV, and the worst by 3.9 eV. Sorted afterwards, those with a face that is said to be made neutral by a partly filled plane, or with a warning of a field, did no better than predicting no change, and those with a gap of over 6 eV were about 1.2 eV off. The work and the dipole are unchecked. About a fifth of the library was added after this comparison: most of its magnets, ordered alloys and semimetals, every crystal of over 24 atoms, and those with Pr, Nd or a noble gas.", "properties": {"valence offset": {"bar": "missed, with a mean error in a change of 0.92 eV, against a bar of 0.35 and 1.76 for predicting no change", "least_change_taken_as_resolved": "0.95 eV"}, "conduction offset": {"bar": "missed, with a mean error in a change of 0.70 eV, against a bar of 0.35 and 1.42 for predicting no change", "least_change_taken_as_resolved": "0.95 eV"}}}, "known_limit": "Our DFT code often warns that a k-mesh, which is shifted off Γ, lacks the crystal's symmetry. For 107 bulk crystals with that warning, the HSE06 gaps were within 0.1 eV of VASP's. Its effect on the slabs is untested.", "warnings": ["Only those faces of SrBi₂Ta₂O₉ that have small cells were tried, so it may have one of lower energy.", "Nothing tests how far the two crystals would react in time, or whether this interface could be grown. Other faces, endings or oxygen contents can give very different values."], "caution": "Some of these results are doubtful; see the notes after them.", "substrate": {"formula": "SrBi2Ta2O9", "space_group": "Cmc2_1", "lattice_lengths_A": [24.755, 5.533, 5.518], "face": "(100)", "cells_in_the_ending": 1, "outer_planes_before_relaxing": "O₂, Bi₂ at 1.3 Å, O₂ at 2.3 Å (the cut goes through a plane of O₄, and leaves it partly filled, with O₂)", "on_the_relaxed_bare_face": "each element's outermost atom lies at a depth of 0.0 Å for O, 0.1 Å for Bi, 4.1 Å for Ta and 6.2 Å for Sr", "hse06_gap_eV": 3.74, "r2scan_rvv10_gap_without_spin_orbit_coupling_eV": 2.9, "spin_orbit_coupling_included": true, "bare_ionisation_energy_eV": null, "bare_electron_affinity_eV": null}, "film": {"formula": "Cu3TaS4", "space_group": "P-43m", "lattice_lengths_A": [5.448, 5.448, 5.448], "face": "(100)", "cells_in_the_ending": 2, "outer_planes_before_relaxing": "Cu, S₄ at 1.4 Å, Cu₄Ta₂ at 2.7 Å", "on_the_relaxed_bare_face": "each element's outermost atom lies at a depth of 0.0 Å for S, 1.2 Å for Ta and 1.3 Å for Cu", "note": "The lattice lengths are the unstrained crystal's, and the bare levels the strained film's.", "hse06_gap_eV": 2.85, "r2scan_rvv10_gap_without_spin_orbit_coupling_eV": 2.06, "spin_orbit_coupling_included": true, "bare_ionisation_energy_eV": 6.68, "bare_electron_affinity_eV": 3.83}, "fit": "2 cells of Cu₃TaS₄(100) on 2 of SrBi₂Ta₂O₉(100), with [011] along [01-1], in 61.1 Å² and 176 atoms; the film is strained by +1.6% and +1.3% in the plane and −0.3% along its normal", "values": {"valence_offset_eV": null, "conduction_offset_eV": null, "work_of_separation_J_per_m2": null, "shortest_distance_across_A": 2.01, "interface_dipole_eV": null, "alignment": null}, "standard_errors": {}, "definitions": {"valence_offset_eV": "The film's valence edge less the substrate's.", "conduction_offset_eV": "The film's conduction edge less the substrate's.", "work_of_separation_J_per_m2": "The energy to part the interface into two relaxed slabs, with the film still strained.", "shortest_distance_across_A": "The shortest distance between an atom of the substrate and one of the film.", "interface_dipole_eV": "How far joining raises the film's levels against the substrate's, from where a common vacuum level puts them."}, "search": ["SrBi₂Ta₂O₉ ends, before relaxing and in one cell of its face, in O₂, Bi₂ at 1.3 Å, O₂ at 2.3 Å (the cut goes through a plane of O₄, and leaves it partly filled, with O₂)", "Cu₃TaS₄(100) is made neutral by a partly filled outer plane, and ends, before relaxing and in 2 cells of its face, in Cu, S₄ at 1.4 Å, Cu₄Ta₂ at 2.7 Å"], "other_endings": [], "bonding": "shortest distance across 2.01 Å (Cu–O, the film's atom first); contacts within 1.17 times their covalent radii and 0.7 Å of both atoms' shortest: Cu–O 3.3 per nm² at 2.01–2.12 Å, S–Bi 1.6 per nm² at 2.81 Å", "structure": {"cell_A": [[5.518, 5.533, 0.0], [-5.518, 5.533, 0.0], [0.0, 0.0, 60.48]], "symbols": "O O Bi Bi O O Ta Ta O O O O Sr Sr O O O O O O Ta Ta O O Bi Bi O O O O Bi Bi O O Ta Ta O O O O Sr Sr O O O O Ta Ta O O O O Bi Bi O O O O Bi Bi O O Ta Ta O O O O Sr Sr O O O O O O Ta Ta O O Bi Bi O O O O Bi Bi O O Ta Ta O O O O Sr Sr O O O O Ta Ta O O O O Bi Bi O O Cu S S S S Cu Cu Ta Cu Cu Ta S S S S Cu Cu S S S S Cu Cu Ta Cu Cu Ta S S S S Cu Cu S S S S Cu Cu Ta Cu Cu Ta S S S S Cu Cu S S S S Cu Cu Ta Cu Cu Ta S S S S Cu", "substrate_atoms": 112, "positions_from_the_learned_potential_A": [[-4.12, 5.88, 6.51], [4.15, 5.21, 6.51], [-0.22, 6.48, 7.62], [2.54, 4.6, 7.6], [-2.65, 6.31, 8.92], [0.11, 4.76, 8.92], [-2.68, 6.89, 10.72], [0.07, 4.18, 10.72], [-1.22, 8.24, 10.66], [1.53, 2.82, 10.66], [-4.07, 5.57, 11.18], [4.2, 5.49, 11.18], [2.79, 4.14, 12.79], [0.03, 1.39, 12.79], [0.13, 3.92, 12.79], [-2.63, 7.14, 12.79], [4.17, 5.45, 14.51], [-4.11, 5.62, 14.51], [1.6, 2.88, 14.89], [-1.15, 8.18, 14.89], [0.07, 4.16, 14.9], [-2.69, 6.91, 14.9], [0.15, 4.5, 16.74], [-2.61, 6.57, 16.74], [2.55, 4.32, 17.74], [-0.21, 6.75, 17.74], [1.3, 2.82, 18.95], [-1.46, 8.25, 18.95], [4.06, 5.48, 19.02], [-4.22, 5.59, 19.02], [-0.21, 9.52, 20.23], [-2.97, 7.08, 20.23], [2.91, 3.8, 21.22], [0.15, 1.73, 21.22], [2.83, 4.14, 23.07], [0.07, 1.39, 23.07], [4.36, 5.42, 23.07], [-3.91, 5.65, 23.07], [1.41, 2.85, 23.46], [-1.35, 8.22, 23.46], [-2.73, 6.91, 25.17], [0.03, 4.16, 25.17], [0.13, 1.16, 25.17], [2.89, 4.38, 25.17], [-1.32, 8.26, 26.81], [1.44, 2.81, 26.86], [0.08, 1.4, 27.24], [2.85, 4.12, 27.32], [-4.0, 5.57, 27.25], [4.28, 5.51, 27.23], [0.15, 1.76, 29.12], [3.0, 3.75, 29.12], [-3.87, 6.15, 31.3], [-1.05, 8.32, 30.73], [-1.84, 6.39, 31.1], [1.45, 2.65, 31.52], [1.39, 5.88, 6.51], [-1.36, 5.21, 6.51], [-0.22, 0.95, 7.62], [-2.98, 4.6, 7.6], [2.87, 6.31, 8.92], [0.11, 10.29, 8.92], [2.83, 6.89, 10.72], [0.07, 9.71, 10.72], [-1.22, 2.71, 10.66], [1.53, 8.35, 10.66], [1.44, 5.57, 11.18], [-1.31, 5.49, 11.18], [-2.73, 4.14, 12.79], [0.03, 6.92, 12.79], [0.13, 9.46, 12.79], [2.89, 7.14, 12.79], [-1.35, 5.45, 14.51], [1.41, 5.62, 14.51], [1.6, 8.42, 14.89], [-1.15, 2.65, 14.89], [0.07, 9.69, 14.9], [2.83, 6.91, 14.9], [0.15, 10.03, 16.74], [2.91, 6.57, 16.74], [-2.97, 4.32, 17.74], [-0.21, 1.22, 17.74], [1.3, 8.35, 18.95], [-1.46, 2.71, 18.95], [-1.46, 5.48, 19.02], [1.3, 5.59, 19.02], [-0.21, 3.98, 20.23], [2.55, 7.08, 20.23], [-2.61, 3.8, 21.22], [0.15, 7.27, 21.22], [-2.69, 4.14, 23.07], [0.07, 6.93, 23.07], [-1.15, 5.42, 23.07], [1.6, 5.65, 23.07], [1.41, 8.38, 23.46], [-1.35, 2.68, 23.46], [2.79, 6.91, 25.17], [0.03, 9.69, 25.17], [0.13, 6.69, 25.17], [-2.63, 4.38, 25.17], [-1.31, 2.73, 26.86], [1.46, 8.31, 26.85], [0.05, 6.93, 27.22], [-2.69, 4.15, 27.23], [1.51, 5.59, 27.32], [-1.24, 5.47, 27.24], [0.01, 7.38, 29.07], [-2.65, 3.7, 29.09], [2.38, 7.32, 29.9], [-0.1, 3.47, 30.38], [-1.53, 2.23, 31.28], [1.21, 8.21, 31.37], [-2.7, 7.63, 53.97], [-1.34, 6.3, 52.81], [1.48, 3.46, 52.81], [4.22, 6.25, 52.8], [1.44, 9.04, 52.8], [-2.77, 4.88, 51.49], [0.07, 7.73, 51.48], [-2.68, 7.65, 51.45], [2.91, 4.88, 51.49], [0.08, 2.04, 51.49], [2.83, 7.65, 51.64], [-1.36, 8.99, 50.14], [-4.02, 6.31, 50.15], [-1.37, 3.43, 50.26], [1.51, 6.33, 50.26], [-2.69, 7.65, 48.77], [2.83, 7.65, 48.85], [-1.34, 6.32, 47.43], [1.49, 3.45, 47.42], [4.18, 6.32, 47.43], [1.49, 8.98, 47.42], [-2.69, 4.89, 46.12], [0.08, 7.65, 46.09], [-2.68, 7.65, 46.1], [2.83, 4.89, 46.12], [0.08, 2.12, 46.09], [2.84, 7.65, 46.1], [-1.36, 9.0, 44.78], [-4.01, 6.31, 44.78], [-1.36, 3.47, 44.78], [1.51, 6.31, 44.78], [-2.69, 7.65, 43.38], [2.83, 7.65, 43.38], [-1.34, 6.32, 41.99], [1.49, 3.45, 41.99], [4.18, 6.32, 41.99], [1.49, 8.98, 41.99], [-2.69, 4.89, 40.69], [0.08, 7.65, 40.66], [-2.68, 7.65, 40.67], [2.83, 4.89, 40.69], [0.08, 2.12, 40.66], [2.84, 7.65, 40.67], [-1.36, 9.0, 39.35], [-4.01, 6.31, 39.35], [-1.36, 3.47, 39.35], [1.51, 6.31, 39.35], [-2.7, 7.69, 37.93], [2.86, 7.62, 37.99], [-1.38, 6.38, 36.54], [1.54, 3.46, 36.48], [4.2, 6.31, 36.6], [1.48, 8.95, 36.66], [-2.74, 4.89, 35.43], [0.09, 7.68, 35.27], [-2.67, 7.65, 35.13], [2.91, 4.9, 35.23], [0.07, 2.13, 35.29], [2.84, 7.66, 35.31], [-1.28, 9.01, 33.93], [-4.13, 6.16, 34.05], [-1.36, 3.58, 34.08], [1.52, 6.34, 33.97], [2.6, 8.09, 32.78]], "relaxed_positions_A": [[-4.12, 5.88, 6.51], [4.15, 5.21, 6.51], [-0.22, 6.48, 7.62], [2.54, 4.6, 7.6], [-2.65, 6.31, 8.92], [0.11, 4.76, 8.92], [-2.68, 6.89, 10.72], [0.07, 4.18, 10.72], [-1.22, 8.24, 10.66], [1.53, 2.82, 10.66], [-4.07, 5.57, 11.18], [4.2, 5.49, 11.18], [2.79, 4.14, 12.79], [0.03, 1.39, 12.79], [0.13, 3.92, 12.79], [-2.63, 7.14, 12.79], [4.17, 5.45, 14.51], [-4.11, 5.62, 14.51], [1.6, 2.88, 14.89], [-1.15, 8.18, 14.89], [0.07, 4.16, 14.9], [-2.69, 6.91, 14.9], [0.15, 4.5, 16.74], [-2.61, 6.57, 16.74], [2.55, 4.32, 17.74], [-0.21, 6.75, 17.74], [1.3, 2.82, 18.95], [-1.46, 8.25, 18.95], [4.06, 5.48, 19.02], [-4.22, 5.59, 19.02], [-0.21, 9.52, 20.23], [-2.97, 7.08, 20.23], [2.91, 3.8, 21.22], [0.15, 1.73, 21.22], [2.83, 4.14, 23.07], [0.07, 1.39, 23.07], [4.36, 5.42, 23.07], [-3.91, 5.65, 23.07], [1.41, 2.85, 23.46], [-1.35, 8.22, 23.46], [-2.73, 6.91, 25.17], [0.03, 4.16, 25.17], [0.13, 1.16, 25.17], [2.89, 4.38, 25.17], [-1.32, 8.26, 26.81], [1.44, 2.82, 26.86], [0.08, 1.39, 27.24], [2.84, 4.12, 27.32], [-3.99, 5.58, 27.24], [4.28, 5.51, 27.24], [0.17, 1.77, 29.11], [3.0, 3.73, 29.11], [-3.85, 6.18, 31.3], [-1.04, 8.36, 30.7], [-1.83, 6.44, 31.09], [1.45, 2.68, 31.52], [1.39, 5.88, 6.51], [-1.36, 5.21, 6.51], [-0.22, 0.95, 7.62], [-2.98, 4.6, 7.6], [2.87, 6.31, 8.92], [0.11, 10.29, 8.92], [2.83, 6.89, 10.72], [0.07, 9.71, 10.72], [-1.22, 2.71, 10.66], [1.53, 8.35, 10.66], [1.44, 5.57, 11.18], [-1.31, 5.49, 11.18], [-2.73, 4.14, 12.79], [0.03, 6.92, 12.79], [0.13, 9.46, 12.79], [2.89, 7.14, 12.79], [-1.35, 5.45, 14.51], [1.41, 5.62, 14.51], [1.6, 8.42, 14.89], [-1.15, 2.65, 14.89], [0.07, 9.69, 14.9], [2.83, 6.91, 14.9], [0.15, 10.03, 16.74], [2.91, 6.57, 16.74], [-2.97, 4.32, 17.74], [-0.21, 1.22, 17.74], [1.3, 8.35, 18.95], [-1.46, 2.71, 18.95], [-1.46, 5.48, 19.02], [1.3, 5.59, 19.02], [-0.21, 3.98, 20.23], [2.55, 7.08, 20.23], [-2.61, 3.8, 21.22], [0.15, 7.27, 21.22], [-2.69, 4.14, 23.07], [0.07, 6.93, 23.07], [-1.15, 5.42, 23.07], [1.6, 5.65, 23.07], [1.41, 8.38, 23.46], [-1.35, 2.68, 23.46], [2.79, 6.91, 25.17], [0.03, 9.69, 25.17], [0.13, 6.69, 25.17], [-2.63, 4.38, 25.17], [-1.31, 2.73, 26.86], [1.45, 8.32, 26.85], [0.05, 6.93, 27.22], [-2.69, 4.15, 27.23], [1.52, 5.6, 27.33], [-1.23, 5.47, 27.24], [0.0, 7.39, 29.07], [-2.65, 3.69, 29.08], [2.39, 7.32, 29.93], [-0.09, 3.48, 30.36], [-1.51, 2.25, 31.27], [1.2, 8.23, 31.36], [-2.7, 7.63, 54.04], [-1.34, 6.29, 52.88], [1.49, 3.46, 52.88], [4.22, 6.24, 52.87], [1.44, 9.03, 52.87], [-2.77, 4.88, 51.56], [0.07, 7.73, 51.55], [-2.68, 7.64, 51.52], [2.91, 4.87, 51.56], [0.08, 2.03, 51.56], [2.83, 7.64, 51.71], [-1.36, 8.98, 50.21], [-4.02, 6.31, 50.21], [-1.37, 3.43, 50.33], [1.52, 6.33, 50.33], [-2.69, 7.64, 48.84], [2.83, 7.64, 48.92], [-1.34, 6.32, 47.49], [1.49, 3.44, 47.49], [4.18, 6.32, 47.49], [1.49, 8.98, 47.49], [-2.69, 4.88, 46.18], [0.08, 7.65, 46.15], [-2.68, 7.65, 46.17], [2.83, 4.88, 46.18], [0.08, 2.12, 46.15], [2.84, 7.65, 46.17], [-1.36, 9.0, 44.84], [-4.01, 6.3, 44.84], [-1.36, 3.47, 44.84], [1.51, 6.3, 44.84], [-2.69, 7.65, 43.45], [2.83, 7.65, 43.45], [-1.34, 6.32, 42.06], [1.49, 3.44, 42.06], [4.18, 6.32, 42.06], [1.49, 8.98, 42.06], [-2.69, 4.88, 40.75], [0.08, 7.65, 40.72], [-2.68, 7.65, 40.74], [2.83, 4.88, 40.75], [0.08, 2.12, 40.72], [2.84, 7.65, 40.74], [-1.36, 9.0, 39.41], [-4.01, 6.3, 39.41], [-1.36, 3.47, 39.41], [1.51, 6.3, 39.41], [-2.7, 7.68, 37.98], [2.86, 7.62, 38.05], [-1.37, 6.36, 36.62], [1.52, 3.45, 36.55], [4.2, 6.3, 36.65], [1.47, 8.95, 36.72], [-2.74, 4.89, 35.47], [0.08, 7.66, 35.33], [-2.68, 7.64, 35.21], [2.89, 4.89, 35.29], [0.07, 2.12, 35.32], [2.83, 7.65, 35.36], [-1.29, 9.01, 34.01], [-4.11, 6.16, 34.1], [-1.38, 3.57, 34.12], [1.52, 6.33, 34.02], [2.59, 8.1, 32.81]], "largest_force_eV_per_A": 0.037}, "notes_on_the_results": {"warnings": ["SrBi₂Ta₂O₉'s bare levels, and so the dipole, are those of its partly filled plane, and may be far from a real surface's. So may the line-up, where the crystals hardly bond.", "Cu₃TaS₄'s bare levels, and so the dipole, are those of its partly filled plane, and may be far from a real surface's. So may the line-up, where the crystals hardly bond.", "The joined cell has rearranged, moving an atom of O in SrBi₂Ta₂O₉ by 1.9 Å, and another search could end elsewhere.", "Alone, the slab of SrBi₂Ta₂O₉ has rearranged, moving an atom of O by 2.9 Å. Its bare levels are that slab's, and the work is measured against it.", "Alone, the slab of Cu₃TaS₄ has rearranged, moving an atom of Cu by 3.9 Å. Its bare levels are that slab's, and the work is measured against it.", "The joined cell is the search's own, and wasn't started again from the lower bare slabs, so it may not be the lowest. A lower one would have a higher work, and could have another line-up and dipole.", "The comparison with measurements had each search's own bare slabs and joined cell, so it doesn't test a work that is found this way.", "The comparison with measurements had no search of the whole zone, and took every spin–orbit shift from r²SCAN, so it doesn't test how the edges of SrBi₂Ta₂O₉ are found here."], "why_null": "Values of bare_ionisation_energy_eV, bare_electron_affinity_eV, work_of_separation_J_per_m2, interface_dipole_eV, valence_offset_eV, conduction_offset_eV and alignment that aren't known to be sound are left out."}, "run_times": ["structure search with the learned potential PET-MAD and D3 (176 atoms): 484 s on 16 vCPUs (Intel Xeon).", "r²SCAN+rVV10 potentials and edges of a bulk crystal in our DFT code, 2 runs (8 to 28 atoms): 9 to 16 s each on 16 vCPUs (AMD EPYC).", "HSE06 band edges of a bulk crystal in our DFT code (28 atoms): 33 s on 60 vCPUs (AMD EPYC).", "HSE06 band edges of a bulk crystal in our DFT code (8 atoms): 15 s on 16 vCPUs (AMD EPYC).", "r²SCAN+rVV10 relaxation of a slab in our DFT code, 3 runs (64 to 176 atoms): 92 to 951 s each on 16 vCPUs (AMD EPYC, Intel Xeon).", "r²SCAN+rVV10 single point of a slab in our DFT code (176 atoms): 459 s on 60 vCPUs (Intel Xeon).", "r²SCAN+rVV10 single point of a slab in our DFT code, 2 runs (64 to 112 atoms): 84 to 176 s each on 16 vCPUs (AMD EPYC, Intel Xeon).", "r²SCAN+rVV10 single point of the table's slab in our DFT code (112 atoms): 239 s on 16 vCPUs (Intel Xeon).", "r²SCAN+rVV10 relaxation of the film that starts from the table's slab in our DFT code (64 atoms): 55 s on 16 vCPUs (Intel Xeon).", "r²SCAN+rVV10 single point of the film that starts from the table's slab in our DFT code (64 atoms): 82 s on 16 vCPUs (Intel Xeon).", "HSE06 band edges of SrBi₂Ta₂O₉, at listed points and over the zone, in our DFT code (28 atoms): 77 s on 16 vCPUs (AMD EPYC).", "HSE06 band edges of SrBi₂Ta₂O₉ over the zone, without and with spin–orbit coupling, each started from r²SCAN, in our DFT code (28 atoms): 733 s on 16 vCPUs (Intel Xeon).", "HSE06 band edges of Cu₃TaS₄, at listed points and over the zone, in our DFT code (8 atoms): 20 s on 16 vCPUs (AMD EPYC)."]}